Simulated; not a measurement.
{"material": "R-3c TeO₃(01-12) on Pnma GeS(001)", "family": "junctions of semiconductors and insulators", "design": {"substrate": "GeS", "film": "TeO3", "fit": 1}, "method": "One abrupt interface between two stoichiometric slabs in vacuum, at 0 K, with the film strained to the substrate. Indices are on the axes of each space group's standard setting. Each crystal was relaxed beforehand in r²SCAN+rVV10 in VASP. The learned potential PET-MAD ranked its faces and endings, and with D3 chose the arrangement, and but for magnetic metals and some other magnets set the film's thinning and inner displacements and each slab's far face, which DFT holds as they are. r²SCAN+rVV10 in our DFT code (PAW, 480 eV, dipole correction) relaxed up to 6 Å on each side of the interface, and the same atoms of each slab alone, for up to three pairs of endings. The values are those of the pair with the highest work of separation less the cost of its two cuts, which is the potential's less what the bare slabs gain in DFT. Band edges are those of the unstrained bulk crystals in HSE06, plus any spin–orbit shift from r²SCAN in VASP, lined up by the atoms' potentials in each slab's middle, and followed to the interface along any field there.", "check_against_measurements": {"summary": "The valence offsets were compared with published measurements on 103 pairs, whatever face was measured, and the conduction offsets on 40, many of them derived from measured gaps. They were 0.91 and 0.93 eV off (root mean square). Half of the valence offsets were within 0.38 eV, but 19 missed by over 1 eV, and the worst by 3.9 eV. Sorted afterwards, those with a face that is said to be made neutral by a partly filled plane, or with a warning of a field, did no better than predicting no change, and those with a gap of over 6 eV were about 1.2 eV off. The work and the dipole are unchecked. About a fifth of the library was added after this comparison: most of its magnets, ordered alloys and semimetals, every crystal of over 24 atoms, and those with Pr, Nd or a noble gas.", "properties": {"valence offset": {"bar": "missed, with a mean error in a change of 0.92 eV, against a bar of 0.35 and 1.76 for predicting no change", "least_change_taken_as_resolved": "0.95 eV"}, "conduction offset": {"bar": "missed, with a mean error in a change of 0.70 eV, against a bar of 0.35 and 1.42 for predicting no change", "least_change_taken_as_resolved": "0.95 eV"}}}, "known_limit": "Our DFT code often warns that a k-mesh, which is shifted off Γ, lacks the crystal's symmetry. For 107 bulk crystals with that warning, the HSE06 gaps were within 0.1 eV of VASP's. Its effect on the slabs is untested.", "warnings": ["Nothing tests how far the two crystals would react in time, or whether this interface could be grown. Other faces, endings or oxygen contents can give very different values."], "caution": "Some of these results are doubtful; see the notes after them.", "substrate": {"formula": "GeS", "space_group": "Pnma", "lattice_lengths_A": [10.519, 3.602, 4.409], "face": "(001)", "cells_in_the_ending": 1, "outer_planes_before_relaxing": "Ge, S₂ at 1.6 Å, Ge at 2.2 Å", "on_the_relaxed_bare_face": "each element's outermost atom lies at a depth of 0.0 Å for Ge and 1.2 Å for S", "hse06_gap_eV": 1.69, "r2scan_rvv10_gap_without_spin_orbit_coupling_eV": 1.3, "spin_orbit_coupling_included": true, "bare_ionisation_energy_eV": 5.11, "bare_electron_affinity_eV": 3.42}, "film": {"formula": "TeO3", "space_group": "R-3c", "lattice_lengths_A": [4.883, 4.883, 13.041], "face": "(01-12)", "cells_in_the_ending": 1, "outer_planes_before_relaxing": "O, O₂ at 1.3 Å, Te₂ at 1.8 Å, O₂ at 2.3 Å (the cut goes through a plane of O₂, and leaves it partly filled, with O)", "on_the_relaxed_bare_face": "each element's outermost atom lies at a depth of 0.0 Å for O and 1.7 Å for Te", "note": "The lattice lengths are the unstrained crystal's, and the bare levels the strained film's.", "hse06_gap_eV": 3.15, "r2scan_rvv10_gap_without_spin_orbit_coupling_eV": 2.13, "spin_orbit_coupling_included": true, "bare_ionisation_energy_eV": 11.21, "bare_electron_affinity_eV": 8.06}, "fit": "3 cells of TeO₃(01-12) on 2 of GeS(001), with [20-2-1] along [010], in 75.8 Å² and 224 atoms; the film is strained by +3.2% and −3.3% in the plane and −0.4% along its normal", "values": {"valence_offset_eV": -2.1, "conduction_offset_eV": -0.64, "work_of_separation_J_per_m2": 1.65, "shortest_distance_across_A": 1.74, "interface_dipole_eV": 4.0, "alignment": "staggered (type II), with the lower conduction edge in TeO₃ and the higher valence edge in GeS"}, "standard_errors": {"valence_offset_eV": 0.06, "conduction_offset_eV": 0.06, "interface_dipole_eV": 0.06}, "definitions": {"valence_offset_eV": "The film's valence edge less the substrate's.", "conduction_offset_eV": "The film's conduction edge less the substrate's.", "work_of_separation_J_per_m2": "The energy to part the interface into two relaxed slabs, with the film still strained.", "shortest_distance_across_A": "The shortest distance between an atom of the substrate and one of the film.", "interface_dipole_eV": "How far joining raises the film's levels against the substrate's, from where a common vacuum level puts them.", "standard_errors": "Rough allowances for tied endings, a field in a slab, charge in r²SCAN's bands or a semimetal's gap on the k-mesh. They aren't statistical, and leave out the method's own error."}, "search": ["the learned potential PET-MAD, with D3's dispersion, relaxed 32 placings, and has a work of separation of 1.68 J/m² for this one", "GeS ends, before relaxing and in one cell of its face, in Ge, S₂ at 1.6 Å, Ge at 2.2 Å", "TeO₃ ends, before relaxing and in one cell of its face, in O, O₂ at 1.3 Å, Te₂ at 1.8 Å, O₂ at 2.3 Å (the cut goes through a plane of O₂, and leaves it partly filled, with O)"], "other_endings": [], "bonding": "shortest distance across 1.74 Å (O–Ge, the film's atom first); contacts within 1.17 times their covalent radii and 0.7 Å of both atoms' shortest: O–Ge 6.6 per nm² at 1.74–1.89 Å", "structure": {"cell_A": [[-7.204, 0.0, 0.0], [-3.602, -10.519, 0.0], [0.0, 0.0, 60.48]], "symbols": "Ge S S Ge Ge S S Ge Ge S S Ge Ge S S Ge Ge S S Ge Ge S S Ge Ge S S Ge Ge S S Ge Ge S S Ge Ge S S Ge Ge S S Ge Ge S S Ge Ge S S Ge Ge S S Ge Ge S S Ge Ge S S Ge Ge S S Ge Ge S S Ge Ge S S Ge Ge S S Ge O O O Te Te O O O O O O Te Te O O O O O O Te Te O O O O O O Te Te O O O O O O Te Te O O O O O O Te Te O O O O O O Te Te O O O O O O Te Te O O O O O O Te Te O O O O O O Te Te O O O O O O Te Te O O O O O O Te Te O O O O O O Te Te O O O O O O Te Te O O O O O O Te Te O O O O O O Te Te O O O O O O Te Te O O O O O O Te Te O O O", "substrate_atoms": 80, "positions_from_the_learned_potential_A": [[-4.5, -10.05, 7.9], [-6.3, -9.04, 9.17], [-4.5, -1.59, 9.18], [-6.31, -6.6, 9.66], [-6.3, -1.27, 10.78], [-4.5, -6.89, 11.23], [-6.3, -3.63, 11.36], [-4.5, -9.26, 11.96], [-4.5, -3.94, 12.95], [-6.3, -8.91, 13.55], [-4.5, -1.59, 13.66], [-6.3, -6.56, 14.21], [-6.3, -1.3, 15.25], [-4.5, -6.85, 15.8], [-6.3, -3.66, 15.86], [-4.5, -9.22, 16.41], [-4.5, -3.96, 17.46], [-6.3, -8.92, 18.01], [-4.5, -1.59, 18.07], [-6.3, -6.56, 18.62], [-6.3, -1.3, 19.66], [-4.5, -6.85, 20.21], [-6.3, -3.66, 20.27], [-4.5, -9.22, 20.82], [-4.5, -3.96, 21.87], [-6.3, -8.92, 22.42], [-4.5, -1.59, 22.48], [-6.3, -6.56, 23.03], [-6.3, -1.3, 24.07], [-4.52, -6.91, 24.6], [-6.31, -3.57, 24.64], [-4.51, -9.34, 25.21], [-4.49, -3.79, 26.28], [-6.29, -9.04, 26.82], [-4.41, -1.56, 26.75], [-6.39, -6.68, 27.33], [-5.85, -1.61, 30.23], [-4.48, -7.07, 28.94], [-6.63, -4.34, 29.58], [-4.45, -4.93, 29.69], [-8.1, -10.05, 7.9], [-9.9, -9.04, 9.17], [-0.9, -1.59, 9.18], [-2.7, -6.6, 9.66], [-2.7, -1.27, 10.78], [-8.11, -6.89, 11.23], [-2.7, -3.63, 11.36], [-8.1, -9.26, 11.96], [-8.1, -3.94, 12.95], [-9.9, -8.91, 13.55], [-0.9, -1.59, 13.66], [-2.7, -6.56, 14.21], [-2.7, -1.3, 15.25], [-8.1, -6.85, 15.8], [-2.7, -3.66, 15.86], [-8.1, -9.22, 16.41], [-8.1, -3.96, 17.46], [-9.91, -8.92, 18.01], [-0.9, -1.59, 18.07], [-2.7, -6.56, 18.62], [-2.7, -1.3, 19.66], [-8.1, -6.85, 20.21], [-2.7, -3.66, 20.27], [-8.1, -9.22, 20.82], [-8.1, -3.96, 21.87], [-9.91, -8.92, 22.42], [-0.9, -1.59, 22.48], [-2.7, -6.56, 23.03], [-2.7, -1.3, 24.07], [-8.11, -6.92, 24.58], [-2.67, -3.64, 24.71], [-8.11, -9.37, 25.23], [-8.06, -3.81, 26.38], [-9.94, -9.03, 26.78], [-0.74, -1.69, 27.22], [-2.77, -6.61, 27.23], [-2.75, -1.42, 28.42], [-8.29, -7.38, 28.81], [-2.75, -3.89, 28.82], [-7.66, -6.17, 30.59], [-7.49, -6.8, 52.58], [-2.47, -5.65, 51.27], [-7.36, -4.37, 51.41], [-7.78, -6.22, 50.91], [-4.13, -6.21, 50.55], [-5.94, -6.67, 50.26], [-4.74, -4.45, 50.2], [-7.08, -3.15, 48.87], [-8.11, -5.62, 49.03], [-5.71, -5.5, 47.69], [-7.0, -7.77, 47.72], [-3.92, -5.99, 47.12], [-7.52, -5.99, 47.2], [-5.71, -2.98, 46.65], [-8.06, -4.24, 46.63], [-6.88, -6.4, 45.38], [-4.36, -5.41, 45.37], [-1.93, -5.31, 44.1], [-6.77, -4.06, 44.11], [-7.32, -5.81, 43.61], [-3.72, -5.8, 43.61], [-5.51, -6.3, 43.11], [-7.86, -7.55, 43.1], [-6.67, -2.7, 41.85], [-7.76, -5.21, 41.84], [-5.33, -5.11, 40.57], [-6.57, -7.37, 40.58], [-3.52, -5.61, 40.08], [-7.12, -5.61, 40.08], [-8.91, -6.1, 39.58], [-7.66, -3.84, 39.57], [-6.47, -6.01, 38.31], [-3.96, -5.01, 38.31], [-8.73, -4.92, 37.03], [-6.37, -3.67, 37.05], [-6.92, -5.42, 36.57], [-3.31, -5.42, 36.53], [-5.11, -5.91, 36.04], [-7.47, -7.15, 36.0], [-6.29, -2.21, 34.72], [-7.34, -4.78, 34.78], [-4.81, -4.53, 33.8], [-5.98, -6.97, 33.78], [-3.17, -5.14, 32.93], [-6.49, -5.08, 33.12], [-8.88, -5.41, 31.58], [-7.2, -3.34, 32.49], [-6.71, -7.46, 31.24], [-3.89, -3.29, 52.58], [-6.08, -2.14, 51.27], [-3.76, -0.86, 51.41], [-4.18, -2.71, 50.91], [-7.74, -2.71, 50.55], [-2.34, -3.17, 50.26], [-1.14, -0.94, 50.2], [-7.08, -10.17, 48.87], [-4.5, -2.12, 49.03], [-2.11, -2.0, 47.69], [-3.39, -4.27, 47.72], [-7.52, -2.48, 47.12], [-3.91, -2.49, 47.2], [-5.71, -10.0, 46.65], [-4.46, -0.73, 46.63], [-3.27, -2.9, 45.38], [-0.76, -1.9, 45.37], [-5.53, -1.8, 44.1], [-3.17, -0.56, 44.11], [-3.72, -2.3, 43.61], [-7.32, -2.3, 43.61], [-1.9, -2.79, 43.11], [-4.26, -4.04, 43.1], [-6.67, -9.71, 41.85], [-4.16, -1.7, 41.84], [-1.73, -1.61, 40.57], [-2.97, -3.87, 40.58], [-7.12, -2.1, 40.08], [-3.52, -2.1, 40.08], [-5.3, -2.59, 39.58], [-4.06, -0.34, 39.57], [-2.87, -2.51, 38.31], [-7.56, -1.51, 38.31], [-5.13, -1.41, 37.03], [-2.77, -0.17, 37.05], [-3.31, -1.92, 36.5], [-6.93, -1.9, 36.54], [-1.5, -2.4, 35.98], [-3.81, -3.67, 35.96], [-6.47, -9.38, 34.69], [-3.76, -1.4, 34.57], [-1.32, -1.05, 33.61], [-2.46, -3.49, 33.29], [-6.85, -1.57, 32.99], [-3.08, -1.58, 32.78], [-5.16, -1.87, 32.02], [-7.17, -10.11, 32.18], [-4.31, -4.66, 31.41], [-3.89, -10.3, 52.58], [-6.08, -9.16, 51.27], [-3.76, -7.87, 51.41], [-4.18, -9.72, 50.91], [-7.74, -9.72, 50.55], [-9.54, -10.18, 50.26], [-8.34, -7.95, 50.2], [-3.47, -6.66, 48.87], [-4.5, -9.13, 49.03], [-9.31, -9.01, 47.69], [-7.0, -0.76, 47.72], [-7.52, -9.5, 47.12], [-3.91, -9.5, 47.2], [-9.31, -6.49, 46.65], [-4.46, -7.74, 46.63], [-10.48, -9.91, 45.38], [-7.96, -8.91, 45.37], [-5.53, -8.82, 44.1], [-3.17, -7.57, 44.11], [-3.72, -9.31, 43.61], [-7.32, -9.31, 43.61], [-9.11, -9.8, 43.11], [-0.66, -0.53, 43.1], [-3.07, -6.21, 41.85], [-4.16, -8.72, 41.84], [-8.93, -8.62, 40.57], [-6.57, -0.36, 40.58], [-7.12, -9.12, 40.08], [-3.52, -9.12, 40.08], [-5.3, -9.61, 39.58], [-4.06, -7.35, 39.57], [-10.08, -9.52, 38.31], [-7.56, -8.52, 38.31], [-5.13, -8.42, 37.03], [-2.77, -7.18, 37.05], [-3.32, -8.93, 36.6], [-6.93, -8.92, 36.52], [-8.74, -9.38, 35.97], [-0.22, -0.12, 35.97], [-2.68, -5.85, 34.66], [-3.82, -8.26, 34.84], [-8.56, -7.9, 33.15], [-9.66, -10.32, 33.31], [-6.64, -8.51, 32.97], [-3.16, -8.58, 33.16], [-4.82, -9.14, 32.38], [-3.66, -6.92, 32.34], [-7.36, -1.05, 31.15]], "relaxed_positions_A": [[-4.5, -10.05, 7.9], [-6.3, -9.04, 9.17], [-4.5, -1.59, 9.18], [-6.31, -6.6, 9.66], [-6.3, -1.27, 10.78], [-4.5, -6.89, 11.23], [-6.3, -3.63, 11.36], [-4.5, -9.26, 11.96], [-4.5, -3.94, 12.95], [-6.3, -8.91, 13.55], [-4.5, -1.59, 13.66], [-6.3, -6.56, 14.21], [-6.3, -1.3, 15.25], [-4.5, -6.85, 15.8], [-6.3, -3.66, 15.86], [-4.5, -9.22, 16.41], [-4.5, -3.96, 17.46], [-6.3, -8.92, 18.01], [-4.5, -1.59, 18.07], [-6.3, -6.56, 18.62], [-6.3, -1.3, 19.66], [-4.5, -6.85, 20.21], [-6.3, -3.66, 20.27], [-4.5, -9.22, 20.82], [-4.5, -3.96, 21.87], [-6.3, -8.92, 22.42], [-4.5, -1.59, 22.48], [-6.3, -6.56, 23.03], [-6.3, -1.3, 24.07], [-4.51, -6.89, 24.59], [-6.31, -3.67, 24.62], [-4.49, -9.26, 25.24], [-4.48, -3.76, 26.25], [-6.27, -8.91, 26.83], [-4.56, -1.54, 26.73], [-6.31, -6.55, 27.46], [-5.3, -0.88, 30.44], [-4.4, -6.86, 29.05], [-6.49, -4.04, 29.43], [-4.36, -4.67, 29.72], [-8.1, -10.05, 7.9], [-9.9, -9.04, 9.17], [-0.9, -1.59, 9.18], [-2.7, -6.6, 9.66], [-2.7, -1.27, 10.78], [-8.11, -6.89, 11.23], [-2.7, -3.63, 11.36], [-8.1, -9.26, 11.96], [-8.1, -3.94, 12.95], [-9.9, -8.91, 13.55], [-0.9, -1.59, 13.66], [-2.7, -6.56, 14.21], [-2.7, -1.3, 15.25], [-8.1, -6.85, 15.8], [-2.7, -3.66, 15.86], [-8.1, -9.22, 16.41], [-8.1, -3.96, 17.46], [-9.91, -8.92, 18.01], [-0.9, -1.59, 18.07], [-2.7, -6.56, 18.62], [-2.7, -1.3, 19.66], [-8.1, -6.85, 20.21], [-2.7, -3.66, 20.27], [-8.1, -9.22, 20.82], [-8.1, -3.96, 21.87], [-9.91, -8.92, 22.42], [-0.9, -1.59, 22.48], [-2.7, -6.56, 23.03], [-2.7, -1.3, 24.07], [-8.1, -6.89, 24.59], [-2.7, -3.71, 24.64], [-8.11, -9.26, 25.27], [-8.11, -3.8, 26.22], [-9.92, -8.93, 26.84], [-0.86, -1.61, 26.84], [-2.7, -6.54, 27.3], [-2.75, -1.34, 28.26], [-8.2, -7.18, 28.94], [-2.7, -3.78, 28.57], [-7.59, -5.73, 30.56], [-7.15, -6.18, 52.57], [-2.13, -5.04, 51.26], [-7.02, -3.76, 51.4], [-7.44, -5.6, 50.9], [-3.79, -5.6, 50.54], [-5.6, -6.06, 50.25], [-4.4, -3.83, 50.19], [-6.74, -2.54, 48.86], [-7.77, -5.01, 49.02], [-5.37, -4.89, 47.68], [-6.66, -7.16, 47.71], [-3.58, -5.38, 47.11], [-7.18, -5.38, 47.19], [-5.37, -2.37, 46.64], [-7.73, -3.62, 46.62], [-6.54, -5.79, 45.37], [-4.02, -4.79, 45.37], [-1.59, -4.7, 44.09], [-6.43, -3.45, 44.1], [-6.98, -5.19, 43.6], [-3.38, -5.19, 43.6], [-5.17, -5.68, 43.1], [-7.52, -6.93, 43.09], [-6.34, -2.09, 41.84], [-7.42, -4.6, 41.83], [-4.99, -4.5, 40.56], [-6.23, -6.76, 40.57], [-3.18, -5.0, 40.07], [-6.78, -5.0, 40.07], [-8.57, -5.49, 39.57], [-7.32, -3.23, 39.56], [-6.13, -5.4, 38.3], [-3.62, -4.4, 38.3], [-8.39, -4.3, 37.03], [-6.03, -3.06, 37.04], [-6.58, -4.8, 36.55], [-2.97, -4.8, 36.51], [-4.77, -5.28, 36.06], [-7.11, -6.54, 36.04], [-5.96, -1.69, 34.79], [-7.04, -4.18, 34.79], [-4.57, -3.88, 33.74], [-5.67, -6.31, 33.81], [-2.96, -4.53, 32.92], [-6.24, -4.5, 33.11], [-8.63, -4.81, 31.61], [-6.89, -2.67, 32.52], [-6.47, -6.88, 31.27], [-3.55, -2.68, 52.57], [-5.74, -1.53, 51.26], [-3.42, -0.25, 51.4], [-3.84, -2.1, 50.9], [-7.4, -2.09, 50.54], [-2.0, -2.55, 50.25], [-0.8, -0.33, 50.19], [-6.74, -9.55, 48.86], [-4.16, -1.5, 49.02], [-1.77, -1.39, 47.68], [-3.06, -3.65, 47.71], [-7.18, -1.87, 47.11], [-3.58, -1.88, 47.19], [-5.37, -9.38, 46.64], [-4.12, -0.12, 46.62], [-2.93, -2.28, 45.37], [-0.42, -1.29, 45.37], [-5.19, -1.19, 44.09], [-2.83, 0.05, 44.1], [-3.38, -1.69, 43.6], [-6.98, -1.69, 43.6], [-1.56, -2.18, 43.1], [-3.92, -3.43, 43.09], [-6.34, -9.1, 41.84], [-3.82, -1.09, 41.83], [-1.39, -0.99, 40.56], [-2.63, -3.26, 40.57], [-6.78, -1.49, 40.07], [-3.18, -1.49, 40.07], [-4.97, -1.98, 39.57], [-3.72, 0.28, 39.56], [-2.53, -1.89, 38.3], [-7.22, -0.9, 38.3], [-4.79, -0.8, 37.03], [-2.43, 0.45, 37.04], [-2.97, -1.29, 36.49], [-6.58, -1.3, 36.55], [-1.16, -1.79, 36.03], [-3.46, -3.03, 35.99], [-6.08, -8.72, 34.75], [-3.38, -0.78, 34.63], [-0.95, -0.43, 33.7], [-2.2, -2.89, 33.2], [-6.45, -0.95, 33.1], [-2.63, -0.89, 32.85], [-4.72, -1.32, 32.19], [-6.98, -9.5, 32.33], [-4.06, -4.06, 31.32], [-3.55, -9.69, 52.57], [-5.74, -8.54, 51.26], [-3.42, -7.26, 51.4], [-3.84, -9.11, 50.9], [-7.4, -9.11, 50.54], [-9.21, -9.56, 50.25], [-8.0, -7.34, 50.19], [-3.14, -6.05, 48.86], [-4.16, -8.52, 49.02], [-8.97, -8.4, 47.68], [-6.66, -0.15, 47.71], [-7.18, -8.88, 47.11], [-3.58, -8.89, 47.19], [-8.97, -5.88, 46.64], [-4.12, -7.13, 46.62], [-10.14, -9.3, 45.37], [-7.63, -8.3, 45.37], [-5.19, -8.2, 44.09], [-2.83, -6.96, 44.1], [-3.38, -8.7, 43.6], [-6.98, -8.7, 43.6], [-8.77, -9.19, 43.1], [-0.32, 0.08, 43.09], [-2.73, -5.59, 41.84], [-3.82, -8.1, 41.83], [-8.59, -8.01, 40.56], [-6.23, 0.25, 40.57], [-6.78, -8.5, 40.07], [-3.18, -8.5, 40.07], [-4.97, -8.99, 39.57], [-3.72, -6.74, 39.56], [-9.74, -8.9, 38.3], [-7.22, -7.91, 38.3], [-4.79, -7.81, 37.03], [-2.43, -6.57, 37.04], [-2.97, -8.31, 36.52], [-6.58, -8.3, 36.52], [-8.37, -8.78, 36.03], [0.11, 0.47, 36.04], [-2.4, -5.16, 34.68], [-3.34, -7.71, 34.74], [-8.14, -7.25, 33.38], [-9.34, -9.83, 33.67], [-6.34, -7.87, 33.03], [-2.74, -8.08, 32.96], [-4.63, -8.52, 32.45], [-3.41, -6.27, 32.43], [-6.79, -0.31, 31.26]], "largest_force_eV_per_A": 0.062}, "notes_on_the_results": {"warnings": ["The slab of TeO₃ carries a field, by which its levels are put 0.37 eV higher at the interface than in its middle. The values are less sure for that.", "Alone, the slab of TeO₃ has states deep in its gap, as a face that isn't fully reconstructed does. Its bare levels, the dipole and the work may therefore be far from a real surface's, and so may the line-up where the crystals hardly bond.", "The joined cell has next to no gap in r²SCAN, so the offsets depend on how the states there are filled.", "The joined cell has rearranged, moving an atom of Ge in GeS by 2.2 Å, and another search could end elsewhere.", "The crystals have begun to react or mix, and the values include that. These atoms have lost at least half of their shortest bonds to their own crystal, and are bonded to the other: 1 Ge of GeS (from S to O) and 1 O of TeO₃ (from Te to Ge)."]}, "run_times": ["structure search with the learned potential PET-MAD and D3 (224 atoms): 920 s on 16 vCPUs (AMD EPYC).", "r²SCAN+rVV10 potentials and edges of a bulk crystal in our DFT code, 2 runs (8 atoms): 6 to 7 s each on 16 vCPUs (Intel Xeon).", "HSE06 band edges of a bulk crystal in our DFT code, 2 runs (8 atoms): 6 to 11 s each on 16 vCPUs (AMD EPYC).", "r²SCAN+rVV10 relaxation of a slab in our DFT code, 5 runs (80 to 224 atoms): 279 to 4,181 s each on 16 vCPUs (AMD EPYC, Intel Xeon).", "r²SCAN+rVV10 single point of a slab in our DFT code, 3 runs (80 to 224 atoms): 99 to 420 s each on 16 vCPUs (AMD EPYC, Intel Xeon)."]}